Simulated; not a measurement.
{"subject": "Diffusion of F as an interstitial along the Σ5 (310)[001] symmetric tilt boundary of RhAl (CsCl type)", "series": ["Interstitials diffusing along the Σ5 (310)[001] symmetric tilt boundary of RhAl (CsCl type), in which the moving element changes", "Diffusion of F as an interstitial along grain boundaries of RhAl (CsCl type), in which the boundary changes"], "method": "Plane-wave PAW r²SCAN, at a cutoff of 570 eV, with no spin–orbit coupling, zero-point energy, tunnelling or entropy. The periodic cell has 156 sites and one defect, 8.9 Å from its images. Its size is fixed, as are the atoms at its second boundary, 12.7 Å away. The perfect crystal's cell has 128 sites, and meshes that are about as dense. The perfect crystal's lowest form was also relaxed in r²SCAN in a cell of 432 sites. That changes its lowest energy by -0.12 eV in r²SCAN, and the segregation energies count from there. PBEsol and RPBE take r²SCAN's change. The perfect crystal's barriers are still the smaller cell's. A learned potential proposed the defect's forms and the hops between them, some of several atoms at once, within about 4.5 Å of the boundary. An optimiser of ours then relaxed on r²SCAN's forces the forms that might be lowest, and the forms and saddles of the lowest routes, aiming at 0.03 eV/Å, on 5 k-points and with a Gaussian smearing of 0.25 eV. Those runs had no spin. Hops in which atoms pass from site to site in a ring round the cell, or that take an antisite about half its width from the rest of the defect, were left out. Each relaxed hop was traced from end to end, in steps that move no atom by more than about 1 Å, so a short one may have no points but its ends and its top. No frequencies were calculated. Each energy is a single point on 27 k-points, with a search for lower electronic states, extrapolated from a smearing of 0.15 eV. There the program solves a few k-points and interpolates to the rest, and the search's trials take a coarser mesh. The other methods are such single points on r²SCAN's deciding structures, on 27 k-points, scaled to their own volume of RhAl: PBEsol (510 eV, lengths × 0.9977) and RPBE (510 eV, lengths × 1.0142). Lengths, charges and moments are r²SCAN's. A route is a chain of hops that carries F on without end, at least partly along the named direction, and its migration barrier is its highest point over that defect's lowest form. Each migration barrier counts from the lowest state in its own cell, so where the boundary binds the mover it can have a higher one than the crystal and still carry more.", "known_errors": "In random cases without a gap, a second search, twice as hard and on another potential, changed the easiest direction's value by 0.03 eV on average (2% of the mean value), and by over 0.1 eV in 4 of 32, and the other direction's by 0.02 eV on average (1% of the mean value), and by over 0.1 eV in 3 of 32. In tests, mostly of metals' grain boundaries, a new search in a cell of about twice the area changed the easiest direction's value by 0.15 eV on average (8% of the mean value), and by over 0.1 eV in 7 of 12, and the other direction's by 0.13 eV on average (6% of the mean value), and by over 0.1 eV in 3 of 11. One ordered boundary or interface at 0 K isn't a real one, which is more disordered and has many routes. ", "lab_check": "Too few measurements could be compared to pass or fail our migration barriers in conducting compounds. The mean error of r²SCAN was 1.56 eV for 3 loosely measured activation energies of guests in films of TiN (205% of their size, with all of ours too high). Such measurements disagree widely, and a film may have open gaps between its grains.", "clean_boundary": {"method": "r²SCAN", "crystal": "CsCl type", "sigma": 5, "disorientation_deg": 36.87, "energy_J_m2": 1.503, "excess_volume_A": 0.47, "work_of_separation_J_m2": 3.5, "roomiest_hole_radius_A": 2.24, "roomiest_hole_radius_in_the_bulk_A": 1.67, "repeat_in_coincidence_cells": 1, "found_by": "A search of 1,000 trials on interatomic potentials, ranked by the learned PET-MAD, varied the grains' slide, the boundary's number of atoms and its repeat, at the crystal's composition. r²SCAN relaxed the lowest candidates, and this is the lowest of those that ended soundly, or the simplest that ties with it."}, "in_the_perfect_crystal": [{"defect": "F as an interstitial", "searched": {"PET-MAD": {"starts": 19, "forms": 1, "paths": 7}, "r²SCAN": {"forms": 1, "paths": 1}}, "forms": [{"form": "A", "F": {"neighbours_A": {"Al": [1.77, 1.77]}, "next_atom_beyond_those_A": 2.35, "Voronoi_volume_A3": 9.7, "Bader_charge_e": -1.02}, "over_the_lowest_form_eV": {"r²SCAN": 0.0}}], "main_hops": [{"hop": 1, "between_forms": ["A", "A"], "atoms_that_move_A": [["F", 2.1]], "F_at_the_top": {"neighbours_A": {"Al": [1.74, 2.28, 2.29], "Rh": [2.05, 2.06]}, "next_atom_beyond_those_A": 2.8, "Voronoi_volume_A3": 9.9, "Bader_charge_e": -0.97}, "top_over_its_two_ends_eV": {"r²SCAN": [0.66, 0.66]}, "top_over_the_lowest_form_eV": {"r²SCAN": 0.66}}], "lowest_route_in_any_direction": {"hops_in_a_repeat": 2, "repeat_A": 2.98, "highest_hop": 1, "migration_barrier_eV": {"r²SCAN": 0.66, "PBEsol": 0.5, "RPBE": 0.54}}}], "at_the_boundary": [{"defect": "F as an interstitial", "searched": {"PET-MAD": {"starts": 117, "forms": 16, "paths": 150}, "r²SCAN": {"forms": 5, "paths": 8, "further_tops_looked_at": 20}}, "forms": [{"form": "A", "F": {"height_A": 0.01, "neighbours_A": {"Al": [1.86, 1.86, 1.92]}, "next_atom_beyond_those_A": 2.77, "Voronoi_volume_A3": 12.0}, "over_the_lowest_form_eV": {"r²SCAN": 0.0}}, {"form": "B", "F": {"height_A": 0.62, "neighbours_A": {"Al": [1.73]}, "next_atom_beyond_those_A": 2.36, "Voronoi_volume_A3": 12.1}, "over_the_lowest_form_eV": {"r²SCAN": 1.46}}, {"form": "C", "F": {"height_A": 0.0, "neighbours_A": {"Al": [1.74], "Rh": [2.26, 2.26, 2.26, 2.26]}, "next_atom_beyond_those_A": 3.04, "Voronoi_volume_A3": 11.6}, "over_the_lowest_form_eV": {"r²SCAN": 2.04}}], "main_hops": [{"hop": 1, "between_forms": ["A", "A"], "atoms_that_move_A": [["F", 2.98]], "F_at_the_top": {"height_A": 0.0, "neighbours_A": {"Al": [1.83, 2.16], "Rh": [2.31, 2.31]}, "next_atom_beyond_those_A": 2.67, "Voronoi_volume_A3": 11.6}, "top_over_its_two_ends_eV": {"r²SCAN": [0.91, 0.91]}, "top_over_the_lowest_form_eV": {"r²SCAN": 0.91}}, {"hop": 2, "between_forms": ["A", "C"], "atoms_that_move_A": [["F", 2.77], ["Al", 0.89]], "F_at_the_top": {"height_A": 0.0, "neighbours_A": {"Al": [1.68]}, "next_atom_beyond_those_A": 2.23, "Voronoi_volume_A3": 11.9}, "top_over_its_two_ends_eV": {"r²SCAN": [2.33, 0.28]}, "top_over_the_lowest_form_eV": {"r²SCAN": 2.33}}, {"hop": 3, "between_forms": ["A", "B"], "atoms_that_move_A": [["F", 4.46]], "F_at_the_top": {"height_A": 0.83, "neighbours_A": {"Al": [1.74, 1.99]}, "next_atom_beyond_those_A": 2.28, "Voronoi_volume_A3": 11.3}, "top_over_its_two_ends_eV": {"r²SCAN": [2.52, 1.06]}, "top_over_the_lowest_form_eV": {"r²SCAN": 2.52}}, {"hop": 4, "between_forms": ["C", "B"], "atoms_that_move_A": [["F", 2.32]], "F_at_the_top": {"height_A": 0.3, "neighbours_A": {"Rh": [2.07, 2.07, 2.34, 2.34], "Al": [2.33, 2.37]}, "next_atom_beyond_those_A": 2.79, "Voronoi_volume_A3": 11.2}, "top_over_its_two_ends_eV": {"r²SCAN": [0.93, 1.52]}, "top_over_the_lowest_form_eV": {"r²SCAN": 2.98}}], "lowest_route_along_[001]": {"hops_in_a_repeat": 1, "repeat_A": {"[001]": 2.98, "[1-30]": 0.0}, "highest_hop": 1, "migration_barrier_eV": {"r²SCAN": 0.91, "PBEsol": 0.78, "RPBE": 0.75}}, "lowest_route_along_[1-30]": {"hops_in_a_repeat": 3, "repeat_A": {"[001]": 0.0, "[1-30]": 9.42}, "highest_hop": 4, "migration_barrier_eV": {"r²SCAN": 2.98, "PBEsol": 2.79, "RPBE": 2.75}}}], "result": {"in the perfect crystal": {"migration_barrier_eV": {"r²SCAN": 0.66, "PBEsol": 0.5, "RPBE": 0.54}}, "along [001]": {"migration_barrier_eV": {"r²SCAN": 0.91, "PBEsol": 0.78, "RPBE": 0.75}}, "along [1-30]": {"migration_barrier_eV": {"r²SCAN": 2.98, "PBEsol": 2.79, "RPBE": 2.75}}, "segregation_energy_eV_negative_if_bound": {"r²SCAN": -3.08, "PBEsol": -3.04, "RPBE": -2.82}, "easiest_top_over_the_lowest_state_in_the_perfect_crystal_eV": {"r²SCAN": -2.17, "PBEsol": -2.26, "RPBE": -2.07}, "easiest_direction_less_the_perfect_crystal_eV": {"r²SCAN": 0.25, "PBEsol": 0.29, "RPBE": 0.22}, "agreement": "The methods agree on the sign. In r²SCAN, PBEsol and RPBE the migration barrier is higher along the boundary. They span 0.07 eV, or 24% of the largest.", "with_the_segregation_energy_counted": {"about": "That difference plus the segregation energy is the change in the activation energy of the flux that this defect carries, while it's dilute and in equilibrium with the perfect crystal. A strongly bound one soon fills its sites, and then gains less. Another defect may carry more.", "easiest_direction_less_the_perfect_crystal_eV": {"r²SCAN": -2.83, "PBEsol": -2.75, "RPBE": -2.6}, "agreement": "The methods agree on the sign. In r²SCAN, PBEsol and RPBE that flux has a lower activation energy along the boundary. They span 0.23 eV, or 8% of the largest."}, "log10_rates": {"about": "The common logarithm of (kT/h) exp(−E/kT), per second, with that migration barrier as E. The prefactor is assumed, and entropies and correlation are left out, so it may be off by a few powers of ten. It's for a defect that is already there.", "at_100_C": {"easiest direction": {"r²SCAN": 0.6, "PBEsol": 2.4, "RPBE": 2.8, "spread": 2.2}, "perfect crystal": {"r²SCAN": 4.0, "PBEsol": 6.1, "RPBE": 5.6, "spread": 2.1}}, "at_400_C": {"easiest direction": {"r²SCAN": 6.3, "PBEsol": 7.3, "RPBE": 7.5, "spread": 1.2}, "perfect crystal": {"r²SCAN": 8.2, "PBEsol": 9.4, "RPBE": 9.1, "spread": 1.2}}}}, "structures": {"of": "F as an interstitial, at the boundary, relaxed in r²SCAN", "cell_A": [[8.9356, 0.0, 0.0], [0.0, 9.419, 0.0], [0.0, 0.0, 25.4271]], "boundary_at_z_A": 12.71, "symbols": "Al Rh Rh Al Al Al Al Rh Al Rh Rh Al Al Al Al Rh Al Rh Rh Al Al Al Al Rh Rh Rh Al Al Rh Al Rh Rh Al Al Rh Rh Al Rh Al Al Rh Rh Al Al Rh Al Rh Rh Al Al Rh Rh Al Al Rh Al Rh Rh Al Al Rh Rh Al Rh Al Al Rh Rh Rh Rh Al Al Rh Al Rh Rh Al Al Rh Rh Al Rh Al Al Rh Rh Al Al Rh Al Rh Rh Al Al Rh Rh Al Al Rh Al Rh Rh Al Al Rh Rh Al Rh Al Al Rh Rh Rh Rh Al Al Rh Al Rh Rh Al Al Rh Rh Al Rh Al Al Rh Rh Al Al Rh Al Rh Rh Al Al Rh Rh Al Al Rh Al Rh Rh Al Al Rh Rh Al Rh Al Al Rh Rh F", "lowest_form_A": [[1.49, 8.92, 0.0], [0.0, 4.36, 0.0], [0.0, 1.32, 1.29], [1.49, 6.07, 1.3], [1.49, 3.24, 1.94], [1.49, 3.24, 23.49], [1.49, 6.07, 24.12], [0.0, 1.32, 24.13], [4.47, 8.92, 0.0], [2.98, 4.36, 0.0], [2.98, 1.32, 1.29], [4.47, 6.07, 1.3], [4.47, 3.24, 1.94], [4.47, 3.24, 23.49], [4.47, 6.07, 24.12], [2.98, 1.32, 24.13], [7.45, 8.92, 0.0], [5.96, 4.36, 0.0], [5.96, 1.32, 1.29], [7.45, 6.07, 1.3], [7.45, 3.24, 1.94], [7.45, 3.24, 23.49], [7.45, 6.07, 24.12], [5.96, 1.32, 24.13], [0.0, 7.96, 2.07], [-0.0, 5.1, 3.05], [1.49, 0.45, 3.05], [1.49, 7.06, 3.96], [-0.0, 2.35, 4.01], [1.49, 4.2, 4.94], [0.0, 8.93, 4.94], [-0.0, 6.11, 5.85], [1.49, 1.42, 5.86], [1.49, 8.0, 6.82], [-0.0, 3.31, 6.84], [-0.0, 0.47, 7.72], [1.49, 5.22, 7.75], [-0.0, 7.07, 8.68], [1.5, 2.36, 8.71], [1.51, 8.97, 9.63], [0.01, 4.32, 9.64], [0.07, 1.44, 10.52], [1.5, 6.17, 10.77], [1.49, 3.34, 11.41], [0.02, 8.1, 11.4], [1.51, 0.51, 12.72], [0.01, 5.11, 12.72], [0.03, 8.09, 14.03], [1.49, 3.33, 14.02], [1.5, 6.16, 14.67], [0.06, 1.43, 14.9], [0.01, 4.31, 15.79], [1.51, 8.96, 15.8], [1.5, 2.35, 16.72], [0.0, 7.06, 16.75], [1.49, 5.21, 17.68], [-0.0, 0.47, 17.71], [0.0, 3.3, 18.59], [1.49, 7.99, 18.6], [1.49, 1.41, 19.57], [0.0, 6.11, 19.58], [0.0, 8.93, 20.49], [1.49, 4.2, 20.49], [-0.0, 2.35, 21.41], [1.49, 7.06, 21.47], [1.49, 0.44, 22.38], [0.0, 5.1, 22.38], [0.0, 7.96, 23.36], [2.98, 7.96, 2.07], [2.98, 5.1, 3.05], [4.47, 0.45, 3.05], [4.47, 7.06, 3.96], [2.98, 2.35, 4.01], [4.47, 4.2, 4.94], [2.98, 8.94, 4.94], [2.98, 6.11, 5.85], [4.47, 1.42, 5.86], [4.47, 8.0, 6.82], [2.98, 3.31, 6.84], [2.98, 0.48, 7.73], [4.47, 5.22, 7.75], [2.98, 7.06, 8.68], [4.45, 2.36, 8.71], [4.45, 8.97, 9.63], [2.98, 4.31, 9.64], [2.98, 1.45, 10.62], [4.46, 6.17, 10.77], [4.47, 3.34, 11.41], [2.98, 8.09, 11.42], [4.45, 0.51, 12.72], [2.98, 5.05, 12.72], [2.98, 8.08, 14.01], [4.47, 3.33, 14.02], [4.46, 6.16, 14.67], [2.98, 1.44, 14.81], [2.98, 4.3, 15.78], [4.45, 8.96, 15.8], [4.46, 2.35, 16.72], [2.98, 7.06, 16.75], [4.47, 5.21, 17.68], [2.98, 0.47, 17.7], [2.98, 3.3, 18.59], [4.47, 7.99, 18.6], [4.47, 1.41, 19.57], [2.98, 6.11, 19.58], [2.98, 8.93, 20.49], [4.47, 4.2, 20.49], [2.98, 2.35, 21.41], [4.47, 7.06, 21.47], [4.47, 0.44, 22.38], [2.98, 5.1, 22.38], [2.98, 7.96, 23.36], [5.96, 7.96, 2.07], [5.96, 5.1, 3.05], [7.45, 0.44, 3.05], [7.45, 7.06, 3.96], [5.96, 2.35, 4.01], [7.45, 4.2, 4.94], [5.96, 8.93, 4.94], [5.96, 6.11, 5.85], [7.45, 1.42, 5.86], [7.45, 8.0, 6.83], [5.96, 3.31, 6.84], [5.96, 0.47, 7.72], [7.44, 5.22, 7.75], [5.96, 7.07, 8.68], [7.45, 2.36, 8.73], [7.44, 8.98, 9.65], [5.95, 4.32, 9.64], [5.89, 1.44, 10.52], [7.44, 6.2, 10.77], [7.45, 3.44, 11.36], [5.93, 8.1, 11.4], [7.45, 0.23, 12.73], [5.95, 5.11, 12.72], [5.94, 8.09, 14.03], [7.45, 3.42, 14.07], [7.45, 6.19, 14.67], [5.9, 1.43, 14.9], [5.95, 4.31, 15.79], [7.45, 8.97, 15.78], [7.45, 2.35, 16.7], [5.96, 7.06, 16.75], [7.45, 5.21, 17.68], [5.96, 0.47, 17.71], [5.96, 3.3, 18.59], [7.45, 7.99, 18.6], [7.45, 1.41, 19.57], [5.96, 6.11, 19.58], [5.96, 8.93, 20.49], [7.45, 4.2, 20.49], [5.96, 2.35, 21.41], [7.45, 7.06, 21.47], [7.45, 0.44, 22.38], [5.96, 5.1, 22.38], [5.96, 7.96, 23.36], [-1.49, 2.15, 12.7]], "top_of_the_easiest_route_A": [[1.49, 8.92, 0.0], [0.0, 4.36, 0.0], [0.0, 1.32, 1.29], [1.49, 6.07, 1.3], [1.49, 3.24, 1.94], [1.49, 3.24, 23.49], [1.49, 6.07, 24.12], [0.0, 1.32, 24.13], [4.47, 8.92, 0.0], [2.98, 4.36, 0.0], [2.98, 1.32, 1.29], [4.47, 6.07, 1.3], [4.47, 3.24, 1.94], [4.47, 3.24, 23.49], [4.47, 6.07, 24.12], [2.98, 1.32, 24.13], [7.45, 8.92, 0.0], [5.96, 4.36, 0.0], [5.96, 1.32, 1.29], [7.45, 6.07, 1.3], [7.45, 3.24, 1.94], [7.45, 3.24, 23.49], [7.45, 6.07, 24.12], [5.96, 1.32, 24.13], [-0.0, 7.96, 2.07], [-0.0, 5.1, 3.05], [1.49, 0.44, 3.05], [1.49, 7.06, 3.96], [-0.0, 2.35, 4.01], [1.49, 4.2, 4.93], [-0.0, 8.93, 4.94], [-0.0, 6.11, 5.84], [1.49, 1.41, 5.86], [1.49, 8.0, 6.82], [-0.0, 3.31, 6.83], [-0.0, 0.47, 7.72], [1.49, 5.21, 7.74], [-0.0, 7.06, 8.67], [1.51, 2.37, 8.7], [1.5, 8.95, 9.64], [-0.0, 4.32, 9.64], [0.01, 1.47, 10.42], [1.49, 6.16, 10.76], [1.53, 3.36, 11.38], [0.01, 8.07, 11.4], [1.6, 0.35, 12.72], [0.0, 4.97, 12.72], [0.01, 8.07, 14.03], [1.53, 3.36, 14.04], [1.49, 6.16, 14.67], [0.02, 1.47, 15.0], [0.0, 4.32, 15.79], [1.5, 8.95, 15.79], [1.51, 2.36, 16.73], [0.0, 7.06, 16.76], [1.49, 5.21, 17.68], [0.0, 0.47, 17.71], [0.0, 3.31, 18.6], [1.49, 7.99, 18.61], [1.49, 1.41, 19.57], [0.0, 6.11, 19.59], [0.0, 8.93, 20.49], [1.49, 4.2, 20.5], [0.0, 2.35, 21.42], [1.49, 7.06, 21.47], [1.49, 0.44, 22.38], [0.0, 5.1, 22.38], [0.0, 7.96, 23.36], [2.98, 7.96, 2.07], [2.98, 5.1, 3.05], [4.47, 0.44, 3.05], [4.47, 7.06, 3.96], [2.98, 2.35, 4.01], [4.47, 4.2, 4.93], [2.98, 8.93, 4.94], [2.98, 6.11, 5.84], [4.47, 1.41, 5.86], [4.47, 7.99, 6.82], [2.98, 3.3, 6.83], [2.98, 0.48, 7.74], [4.47, 5.21, 7.74], [2.98, 7.06, 8.67], [4.46, 2.35, 8.73], [4.46, 8.97, 9.64], [2.98, 4.3, 9.62], [2.97, 1.44, 10.64], [4.46, 6.14, 10.75], [4.47, 3.34, 11.41], [3.0, 8.06, 11.4], [4.47, 0.49, 12.72], [2.99, 5.07, 12.72], [3.0, 8.05, 14.03], [4.47, 3.34, 14.02], [4.46, 6.14, 14.68], [2.98, 1.44, 14.79], [2.99, 4.3, 15.8], [4.47, 8.96, 15.79], [4.47, 2.35, 16.7], [2.98, 7.06, 16.76], [4.47, 5.21, 17.69], [2.98, 0.47, 17.69], [2.98, 3.3, 18.6], [4.47, 7.99, 18.6], [4.47, 1.41, 19.57], [2.98, 6.11, 19.59], [2.98, 8.93, 20.49], [4.47, 4.2, 20.5], [2.98, 2.35, 21.42], [4.47, 7.06, 21.47], [4.47, 0.44, 22.38], [2.98, 5.1, 22.38], [2.98, 7.96, 23.36], [5.96, 7.96, 2.07], [5.96, 5.1, 3.05], [7.44, 0.44, 3.05], [7.44, 7.06, 3.96], [5.96, 2.35, 4.01], [7.44, 4.2, 4.93], [5.96, 8.93, 4.94], [5.96, 6.11, 5.84], [7.44, 1.41, 5.86], [7.45, 8.0, 6.82], [5.95, 3.3, 6.83], [5.95, 0.48, 7.74], [7.45, 5.21, 7.74], [5.96, 7.06, 8.67], [7.43, 2.37, 8.7], [7.44, 8.96, 9.64], [5.94, 4.31, 9.62], [5.96, 1.45, 10.62], [7.45, 6.17, 10.76], [7.4, 3.38, 11.37], [5.93, 8.05, 11.39], [7.28, 0.28, 12.72], [5.95, 5.07, 12.72], [5.94, 8.05, 14.04], [7.41, 3.37, 14.06], [7.46, 6.16, 14.67], [5.96, 1.45, 14.81], [5.95, 4.31, 15.81], [7.44, 8.95, 15.78], [7.43, 2.37, 16.73], [5.96, 7.06, 16.76], [7.45, 5.21, 17.68], [5.96, 0.47, 17.69], [5.96, 3.3, 18.6], [7.45, 8.0, 18.6], [7.45, 1.41, 19.57], [5.96, 6.11, 19.59], [5.96, 8.93, 20.49], [7.45, 4.2, 20.49], [5.96, 2.35, 21.42], [7.45, 7.06, 21.47], [7.45, 0.44, 22.38], [5.96, 5.1, 22.38], [5.96, 7.96, 23.36], [-0.25, 1.45, 12.71]]}, "run_times": ["search for forms and paths on the learned potential PET-MAD (157 atoms): 1,492 s on 16 vCPUs (AMD EPYC).", "r²SCAN relaxations of forms, paths and saddles in the DFT code, 24 runs (157 atoms): 102 to 3,869 s each on 16 vCPUs (AMD EPYC, AMD EPYC 9755, Intel Xeon, Intel Xeon 6975P-C, Intel Xeon Platinum 8488C).", "search for forms and paths on the learned potential PET-MAD, 15 runs (129 to 157 atoms): 3 to 1,363 s each on 8 vCPUs (AMD EPYC, Intel Xeon).", "r²SCAN single point, with a search for lower electronic states, in the DFT code, 14 runs (128 to 433 atoms): 35 to 189 s each on one H100.", "PBEsol stresses of the perfect crystal, for its lattice, in the DFT code (2 atoms): 10 s on 16 vCPUs (AMD EPYC).", "PBEsol single point, with a search for lower electronic states, in the DFT code, 5 runs (129 to 157 atoms): 23 to 27 s each on one H100.", "RPBE stresses of the perfect crystal, for its lattice, in the DFT code (2 atoms): 8 s on 16 vCPUs (AMD EPYC).", "RPBE single point, with a search for lower electronic states, in the DFT code, 5 runs (129 to 157 atoms): 24 to 27 s each on one H100.", "PBEsol single point, with a search for lower electronic states, in the DFT code, 2 runs (128 to 156 atoms): 127 to 407 s each on 16 vCPUs (AMD EPYC).", "RPBE single point, with a search for lower electronic states, in the DFT code, 2 runs (128 to 156 atoms): 123 to 386 s each on 16 vCPUs (AMD EPYC, Intel Xeon).", "r²SCAN relaxations of forms, paths and saddles in the DFT code, 2 runs (129 atoms): 431 to 491 s each on 8 vCPUs (Intel Xeon).", "r²SCAN relaxation (129 atoms): 92 s on 8 vCPUs (AMD EPYC).", "r²SCAN relaxation (433 atoms): 25 s on one H100."]}